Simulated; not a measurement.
{"formula": "SrPd9Al2", "space_group": "I4_1/amd", "property": "plasma frequency and Fermi velocity", "method": {"name": "r²SCAN", "program": "The DFT code and BoltzTraP2 26.3.1", "known_error": "In our tests on 28 metals, its plasma frequencies missed the measured ones by 13% in the median and were mostly too high, most of all in the magnets Fe and FeSn, at 1.7 and 2.6 times the measured."}, "notes": ["BoltzTraP2 interpolated the bands from 943 irreducible k-points. The sums over the Fermi surface are at 300 K, without spin–orbit coupling. The plasma frequency is Drude's, unscreened. All electrons are taken to have one mean free path λ, which isn't calculated. Correlations that make electrons heavier are left out."], "structure": {"origin_choice": 2, "cell": {"a": 10.794, "c": 6.829}, "sites": [["Sr", "4a", 0, 0.75, 0.125], ["Pd", "4b", 0, 0.25, 0.375], ["Pd", "32i", 0.1238, 0.052, 0.1846], ["Al", "8d", 0, 0, 0.5]], "relaxed_in": "r²SCAN", "starting_structure": "a guess, made by putting other elements into another crystal's structure, and relaxing or resizing it with learned potentials"}, "values": {"plasma_frequency_eV": 4.03, "rms_fermi_velocity_1e5_m_per_s": 5.19, "resistivity_times_mean_free_path_1e-16_ohm_m2": 16.8, "lowest_plasma_frequency_eV": 3.76, "highest_plasma_frequency_eV": 4.17, "resistivity_times_mean_free_path_along_best_axis_1e-16_ohm_m2": 16.0, "resistivity_times_mean_free_path_along_worst_axis_1e-16_ohm_m2": 18.5}, "ground_state": {"method": "r²SCAN", "program": "dft", "energy_above_hull_meV_per_atom": 0, "magnetic_order": "none"}, "notes_on_the_results": {"notes": ["The plasma frequency is 4.17 eV in the ab plane and 3.76 along c, with a root mean square of 4.03. On their own k-mesh, these sums have 0.38 states per eV and atom at the Fermi level.", "The resistivity times λ is 16.0 × 10⁻¹⁶ Ω m² in the ab plane and 18.5 along c, with a harmonic mean of 16.8."]}, "run_times": {"this_property": ["r²SCAN single point with band energies, 11 runs (24 atoms, 108 k-points): from 16 s (bands at 29 k-points) to 2.2 min (bands at 320 k-points) on 16 vCPUs (Intel Xeon), summing to 15 min.", "BoltzTraP2, band interpolation and Boltzmann transport, 5 runs (24 atoms, 11 bands): from 5 s (29 irreducible k-points) to 17 s (943 irreducible k-points) on 4 vCPUs (AMD EPYC), summing to 44 s.", "Together these used 4.1 vCPU-hours."]}}